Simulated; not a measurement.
{"property": "how strain changes a point defect's energies", "host": "3C-SiC", "formula": "SiC", "defect": "P on a site of Si", "symbol": "P_Si", "method": "Plane-wave PAW DFT, in a supercell of 256 sites with one k-point away from Γ, Gaussian smearing of 0.01 eV and no symmetry, at 0 K and without vibrations, dispersion or spin–orbit coupling. Each charge starts from its own lowest site, structure and spin, which a search of many sites, rebonded shapes and random moves had found in r²SCAN and HSE06, without strain and with an older build. HSE06 relaxed the atoms to 0.005 eV/Å without strain, and to 0.01 at each strain of the series. DD-r²SCAN and r²SCAN each moved the atoms again, without strain. Each method has its own lattice and elastic constants, and its cutoff's middle is 390 eV in HSE06, 450 eV in DD-r²SCAN and 450 eV in r²SCAN. DD-r²SCAN is a dielectric-dependent global hybrid on r²SCAN, whose 15.3% of exact exchange is the inverse of r²SCAN's optical permittivity. G₀W₀ gives only the slope of the host's gap, on r²SCAN's orbitals and lattice and among 6×6×6 k-points. Each relaxed cell was searched for lower electronic states. A strained one starts from the unstrained structure and magnetic order, so another form may come lower under strain. Dipoles come from the stress less the perfect supercell's, averaged over the defect's own symmetry. Charged formation energies have Kumagai and Oba's correction, with r²SCAN's static permittivity and its slope in the strain. Their dipoles take the band edge's own slope, in place of the program's estimated offset.", "known_error": "Against measurements, and as a share of their mean size, HSE06 missed the volumes of 12 dopants in Si, Ge, GaAs and diamond by 20% on average, the pressure shifts of 16 levels in Si, Ge, GaAs and InP by 19%, and the traceless dipoles of 6 defects in Si and diamond by 26%, with every clear sign right. Most of those levels' shifts are largely the band's own. No other host was checked, and so no oxide or nitride.", "definitions": "Strain and stress are positive in tension. The conventional cell's a lies along x and its b in the plane of x and y, and tensors are listed as xx, yy, zz, yz, xz and xy. The elastic dipole is minus the formation energy's slope in the strain, with the atoms' chemical potentials fixed. The relaxation volume is that energy's slope in the pressure, where 1 Å³ is 6.24 meV/GPa. It's the crystal's change of volume at a fixed number of sites. An atom's listed neighbours are only its nearest, and may leave out bonds that are over about a tenth longer. A charged defect's values depend on where its electrons go, and have the Fermi level tied to the valence band's top unless they name the conduction band. Where a strain splits either edge, dipoles and slopes take its mean, while the series takes the highest valence state and the lowest conduction one. Under biaxial strain the crystal is a film on the named plane with a free face, and under uniaxial stress a bar along the named direction with free sides, both by linear elasticity.", "notes": [], "host_crystal": {"space_group": "F-43m", "a_b_c_Å": {"HSE06": [4.349, 4.349, 4.349], "DD-r²SCAN": [4.344, 4.344, 4.344], "r²SCAN": [4.357, 4.357, 4.357]}, "volume_per_atom_Å3": {"HSE06": 10.28, "DD-r²SCAN": 10.25, "r²SCAN": 10.34}, "bulk_modulus_GPa": {"HSE06": 232, "DD-r²SCAN": 235, "r²SCAN": 226}, "elastic_constants_in_HSE06_GPa": {"C11": 416, "C12": 140, "C44": 259}, "band_gap_eV": {"HSE06": 2.22, "DD-r²SCAN": 2.6, "r²SCAN": 1.72}, "gap_under_pressure_meV_per_GPa": {"HSE06": -2.6, "DD-r²SCAN": -1.9, "r²SCAN": -2.8, "G₀W₀": -0.7}, "dipole_to_add_per_unit_charge_for_the_conduction_band_in_HSE06_eV": [-0.6, -0.6, -0.6, 0.0, 0.0, 0.0]}, "states": [{"charge": 1, "net_spin_μB": 0, "structure_in_HSE06": {"point_group_within_0.04_Å": "-43m", "in_words": "One P has 4 C at 1.81 Å, and lies on a site of Si, which in the perfect crystal has 4 neighbours at a mean 1.88 Å.", "nearest_atoms_Å": ["P 0.00 0.00 0.00", "C 1.05 1.05 1.05", "C 1.05 -1.05 -1.05", "C -1.05 1.05 -1.05", "C -1.05 -1.05 1.05"]}, "Bader_charges_and_volumes_in_HSE06": "P +2.54 e and 6.4 Å³; the perfect host's C -2.86 e and 16.3 Å³; the perfect host's Si +2.86 e and 4.3 Å³", "elastic_dipole_eV": {"HSE06": [-3.8, -3.8, -3.8, 0.0, 0.0, 0.0], "DD-r²SCAN": [-3.8, -3.8, -3.8, 0.0, 0.0, 0.0], "r²SCAN": [-3.5, -3.5, -3.5, 0.0, 0.0, 0.0]}, "relaxation_volume_Å3": {"HSE06": -2.7, "DD-r²SCAN": -2.6, "r²SCAN": -2.5}, "relaxation_volume_with_the_Fermi_level_at_the_conduction_band_Å3": {"HSE06": -3.1, "DD-r²SCAN": -2.9, "r²SCAN": -2.9}, "slopes_of_the_formation_energy": {"meV_per_%_of_biaxial_strain": {"(0 0 1)": {"HSE06": 51, "DD-r²SCAN": 52, "r²SCAN": 47}}, "meV_per_%_of_strain_under_uniaxial_stress": {"[1 1 0]": {"HSE06": 27, "DD-r²SCAN": 27, "r²SCAN": 25}}}}], "agreement_of_the_methods": "Each of the defect's volumes and slopes has 3 methods. Of the 4 that aren't close to zero, they agree on every sign, and their range is a median 8% of the largest size.", "series_in_HSE06": {"hydrostatic_pressure": {"volume_change_%": [-1.5, 0.0, 1.5], "pressure_GPa": [3.59, 0.0, -3.38], "band_gap_eV": [2.214, 2.224, 2.232], "charge_+1": {"change_in_formation_energy_meV": [-58, 0, 57], "the_same_at_the_conduction_band_meV": [-68, 0, 65], "mean_distance_from_P_to_its_4_nearest_C_Å": [1.806, 1.815, 1.825]}}, "biaxial_strain_on_(0 0 1)": {"strain_%": [-2.0, -1.0, 0.0, 1.0, 2.0], "stress_GPa": [-9.89, -4.78, 0.0, 4.47, 8.65], "volume_change_per_unit_strain": 1.33, "band_gap_eV": [2.02, 2.123, 2.224, 2.052, 1.89], "rise_of_the_valence_top_beyond_its_mean_slope_meV": [89, 42, 0, 77, 153], "what_spin–orbit_coupling_would_add_to_that_rise_meV": [-1, -1, 0, -5, -6], "charge_+1": {"change_in_formation_energy_meV": [-13, -9, 0, 128, 253], "the_same_at_the_conduction_band_meV": [-217, -110, 0, -44, -81], "mean_distance_from_P_to_its_4_nearest_C_Å": [1.799, 1.807, 1.815, 1.824, 1.832]}}, "uniaxial_stress_along_[1 1 0]": {"strain_%": [-1.0, 0.0, 1.0], "stress_GPa": [-5.02, 0.0, 4.76], "volume_change_per_unit_strain": 0.7, "band_gap_eV": [2.122, 2.224, 2.128], "rise_of_the_valence_top_beyond_its_mean_slope_meV": [70, 0, 40], "what_spin–orbit_coupling_would_add_to_that_rise_meV": [-6, 0, -4], "charge_+1": {"change_in_formation_energy_meV": [43, 0, 67], "the_same_at_the_conduction_band_meV": [-59, 0, -29], "mean_distance_from_P_to_its_4_nearest_C_Å": [1.811, 1.815, 1.82]}}}, "run_times": ["HSE06 relaxation and search for lower states of the perfect supercell, in the DFT code (256 atoms): 32 s on one H200.", "HSE06 relaxation and search for lower states, in the DFT code (256 atoms): 30 s on one H100.", "HSE06 relaxations and searches for lower states under strain of the perfect supercell, in the DFT code, 2 runs (256 atoms): 46 to 71 s each on one H200.", "HSE06 relaxations and searches for lower states under strain of the perfect supercell, in the DFT code (256 atoms): 48 s on one H100.", "HSE06 relaxations and searches for lower states under strain, in the DFT code (256 atoms): 154 s on one H200.", "DD-r²SCAN relaxation and search for lower states of the perfect supercell, in the DFT code (256 atoms): 35 s on one H200.", "DD-r²SCAN relaxation and search for lower states, in the DFT code (256 atoms): 34 s on one H200.", "r²SCAN relaxation and search for lower states of the perfect supercell, in the DFT code (256 atoms): 128 s on 8 vCPUs (AMD EPYC).", "r²SCAN relaxation and search for lower states, in the DFT code (256 atoms): 188 s on 8 vCPUs (AMD EPYC)."]}